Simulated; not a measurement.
{"material": "Cmcm HfTe₅(010) on P3₁21 Te(10-10)", "family": "metals on semiconductors and insulators", "design": {"substrate": "Te", "film": "HfTe5", "fit": 1}, "method": "One abrupt interface between two stoichiometric slabs in vacuum, at 0 K, with the film strained to the substrate. Indices are on the axes of each space group's standard setting. Each crystal was relaxed beforehand in r²SCAN+rVV10 in VASP. The learned potential PET-MAD ranked its faces and endings, and with D3 chose the arrangement, and but for magnetic metals and some other magnets set the film's thinning and inner displacements and each slab's far face, which DFT holds as they are. r²SCAN+rVV10 in our DFT code (PAW, 480 eV, dipole correction) relaxed up to 6 Å on each side of the interface, and the same atoms of each slab alone, for up to three pairs of endings. The values are those of the pair with the highest work of separation less the cost of its two cuts, which is the potential's less what the bare slabs gain in DFT. Band edges are those of the unstrained bulk crystals in HSE06, plus any spin–orbit shift from r²SCAN in VASP, lined up by the atoms' potentials in each slab's middle, and followed to the interface along any field there.", "check_against_measurements": {"summary": "The barriers were compared with published measurements on 249 pairs, whatever face was measured and with a pair's two barriers related by its measured gap, and were 0.45 eV off for electrons and 0.53 for holes (root mean square), with the largest misses on wide gaps. Their differences between two substrates under one metal beat predicting none, though for electrons only narrowly without the gaps of over 5 eV, but those between two metals on one substrate didn't: they were 0.44 eV off against 0.38, though 70% of those measured at 0.2 eV or more had the right sign. The works were compared with those of 62 pairs, mostly from liquid drops on ceramics or glass and then raised by 28% (the median by which the solid metals' calculated surface energies exceed their liquids' measured surface tensions), and were 0.76 J/m² too high on average, most of all on nitrides, SiC and diamond, and their differences were worse than predicting none (1.04 against 0.54 J/m²). The dipole is unchecked. Where two metals' barriers were calculated to differ by 0.65 eV or more, the measured difference was typically a third of that, so a ranking of metals is the calculation's, and may not hold in real contacts. The 25 electron barriers that were calculated at 0.6 eV or less, with 1.5 eV or more for holes, were 0.5 eV too low on average. About a fifth of the library was added after this comparison: most of its magnets, ordered alloys and semimetals, every crystal of over 24 atoms, and those with Pr, Nd or a noble gas. Eleven electron barriers with those metals, seven of them Cr's, were then 0.77 eV off, or 0.43 without Cr on BN, which was 2.2 eV too low. Three more were stopped unfinished.", "properties": {"electron barrier": {"bar": "missed, with an error in a change of substrate of 0.63 eV, against a bar of 0.40 and 1.31 for predicting no change", "least_change_taken_as_resolved": "0.65 eV"}, "hole barrier": {"bar": "missed, with an error in a change of substrate of 0.80 eV, against a bar of 0.40 and 1.71 for predicting no change", "least_change_taken_as_resolved": "0.8 eV"}}, "failed": {"a barrier's change between two metals on one substrate": "an error of 0.44 eV, against a bar of 0.40 and 0.38 for predicting no change", "work of separation": "an error in a change of 1.04 J/m², against a bar of 0.45 and 0.54 for predicting no change"}}, "known_limit": "Against measurements of liquid metals on crystals with a gap, this method's works of separation did worse than predicting no change. They are those of ideal, clean faces, and can be many times the measured ones, above all on diamond, SiC and nitrides.", "warnings": ["Nothing tests how far the two crystals would react in time, or whether this interface could be grown. Other faces, endings or oxygen contents can give very different values."], "caution": "Some of these results are doubtful; see the notes after them.", "substrate": {"formula": "Te", "space_group": "P3_121", "lattice_lengths_A": [4.467, 4.467, 5.95], "face": "(10-10)", "cells_in_the_ending": 1, "outer_planes_before_relaxing": "Te, Te at 1.0 Å, Te at 2.1 Å", "hse06_gap_eV": 0.41, "r2scan_rvv10_gap_without_spin_orbit_coupling_eV": 0.34, "spin_orbit_coupling_included": true, "bare_ionisation_energy_eV": 4.7, "bare_electron_affinity_eV": 4.29}, "film": {"formula": "HfTe5", "space_group": "Cmcm", "lattice_lengths_A": [3.994, 14.745, 13.71], "face": "(010)", "cells_in_the_ending": 1, "outer_planes_before_relaxing": "Te₂, HfTe at 1.5 Å, Te₂ at 2.1 Å", "on_the_relaxed_bare_face": "each element's outermost atom lies at a depth of 0.0 Å for Te and 1.7 Å for Hf", "note": "The lattice lengths are the unstrained crystal's, and the bare levels the strained film's.", "bare_work_function_eV": 4.42}, "fit": "3 cells of HfTe₅(010) on 6 of Te(10-10), with [100] along [0001], in 159.5 Å² and 180 atoms; the film is strained by −0.7% and −2.3% in the plane and +0.8% along its normal", "values": {"electron_barrier_eV": 0.23, "hole_barrier_eV": 0.18, "work_of_separation_J_per_m2": 0.19, "shortest_distance_across_A": 3.45, "interface_dipole_eV": -0.11}, "standard_errors": {"electron_barrier_eV": 0.09, "hole_barrier_eV": 0.09, "interface_dipole_eV": 0.09}, "definitions": {"electron_barrier_eV": "The substrate's conduction edge less the Fermi level.", "hole_barrier_eV": "The Fermi level less the substrate's valence edge.", "work_of_separation_J_per_m2": "The energy to part the interface into two relaxed slabs, with the film still strained.", "shortest_distance_across_A": "The shortest distance between an atom of the substrate and one of the film.", "interface_dipole_eV": "How far joining raises the film's levels against the substrate's, from where a common vacuum level puts them.", "standard_errors": "Rough allowances for tied endings, a field in a slab, charge in r²SCAN's bands or a semimetal's gap on the k-mesh. They aren't statistical, and leave out the method's own error."}, "search": ["the learned potential PET-MAD, with D3's dispersion, relaxed 32 placings, and has a work of separation of 0.20 J/m² for this one", "Te ends, before relaxing and in one cell of its face, in Te, Te at 1.0 Å, Te at 2.1 Å", "HfTe₅ ends, before relaxing and in one cell of its face, in Te₂, HfTe at 1.5 Å, Te₂ at 2.1 Å"], "other_endings": [], "bonding": "shortest distance across 3.45 Å (Te–Te, the film's atom first); contacts within 1.17 times their covalent radii and 0.7 Å of both atoms' shortest: none", "structure": {"cell_A": [[0.0, 11.901, 0.0], [-13.4, 0.0, 0.0], [0.0, 0.0, 50.4]], "symbols": "Te Te Te Te Te Te Te Te Te Te Te Te Te Te Te Te Te Te Te Te Te Te Te Te Te Te Te Te Te Te Te Te Te Te Te Te Te Te Te Te Te Te Te Te Te Te Te Te Te Te Te Te Te Te Te Te Te Te Te Te Te Te Te Te Te Te Te Te Te Te Te Te Te Te Te Te Te Te Te Te Te Te Te Te Te Te Te Te Te Te Te Te Te Te Te Te Te Te Te Te Te Te Te Te Te Te Te Te Te Te Te Hf Te Te Te Te Hf Te Te Te Te Te Te Hf Te Te Te Te Hf Te Te Te Te Te Te Hf Te Te Te Te Hf Te Te Te Te Te Te Hf Te Te Te Te Hf Te Te Te Te Te Te Hf Te Te Te Te Hf Te Te Te Te Te Te Hf Te Te Te Te Hf Te Te Te", "substrate_atoms": 108, "positions_from_the_learned_potential_A": [[-6.18, 11.79, 6.72], [-7.86, 1.9, 7.64], [-6.12, 3.88, 8.75], [-8.36, 11.89, 10.64], [-5.65, 1.98, 11.66], [-8.34, 3.97, 12.68], [-6.11, 0.0, 14.5], [-7.88, 1.98, 15.53], [-6.11, 3.97, 16.55], [-8.34, 0.0, 18.37], [-5.65, 1.98, 19.39], [-8.34, 3.97, 20.42], [-6.11, 0.0, 22.24], [-7.88, 1.98, 23.26], [-6.13, 3.98, 24.29], [-8.49, 0.07, 26.25], [-5.66, 1.98, 27.04], [-8.43, 4.05, 28.34], [-6.18, 5.84, 6.72], [-7.86, 7.85, 7.64], [-6.12, 9.83, 8.75], [-8.36, 5.94, 10.64], [-5.65, 7.93, 11.66], [-8.34, 9.92, 12.68], [-6.11, 5.95, 14.5], [-7.88, 7.93, 15.53], [-6.11, 9.92, 16.55], [-8.34, 5.95, 18.37], [-5.65, 7.93, 19.39], [-8.34, 9.92, 20.42], [-6.11, 5.95, 22.24], [-7.88, 7.93, 23.26], [-6.15, 9.93, 24.28], [-8.43, 6.01, 26.32], [-5.68, 8.01, 27.2], [-8.49, 10.03, 28.3], [-1.72, 11.79, 6.72], [-3.4, 1.9, 7.64], [-1.65, 3.88, 8.75], [-3.89, 11.89, 10.64], [-1.18, 1.98, 11.66], [-3.87, 3.97, 12.68], [-1.64, 0.0, 14.5], [-3.42, 1.98, 15.53], [-1.64, 3.97, 16.55], [-3.87, 0.0, 18.37], [-1.18, 1.98, 19.39], [-3.87, 3.97, 20.42], [-1.64, 0.0, 22.24], [-3.42, 1.98, 23.26], [-1.65, 3.98, 24.28], [-3.87, 0.09, 25.88], [-1.22, 2.02, 27.28], [-3.94, 3.95, 27.99], [-1.72, 5.84, 6.72], [-3.4, 7.85, 7.64], [-1.65, 9.83, 8.75], [-3.89, 5.94, 10.64], [-1.18, 7.93, 11.66], [-3.87, 9.92, 12.68], [-1.64, 5.95, 14.5], [-3.42, 7.93, 15.53], [-1.64, 9.92, 16.55], [-3.87, 5.95, 18.37], [-1.18, 7.93, 19.39], [-3.87, 9.92, 20.42], [-1.64, 5.95, 22.24], [-3.42, 7.93, 23.26], [-1.64, 9.93, 24.27], [-3.93, 6.03, 26.09], [-1.24, 8.01, 27.34], [-3.94, 10.07, 27.91], [-10.65, 11.79, 6.72], [-12.33, 1.9, 7.64], [-10.58, 3.88, 8.75], [-12.83, 11.89, 10.64], [-10.12, 1.98, 11.66], [-12.81, 3.97, 12.68], [-10.57, 0.0, 14.5], [-12.35, 1.98, 15.53], [-10.57, 3.97, 16.55], [-12.81, 0.0, 18.37], [-10.12, 1.98, 19.39], [-12.81, 3.97, 20.42], [-10.57, 0.0, 22.24], [-12.35, 1.98, 23.26], [-10.6, 3.97, 24.28], [-12.82, 0.03, 26.33], [-10.15, 2.06, 27.42], [-13.03, 4.03, 28.41], [-10.65, 5.84, 6.72], [-12.33, 7.85, 7.64], [-10.58, 9.83, 8.75], [-12.83, 5.94, 10.64], [-10.12, 7.93, 11.66], [-12.81, 9.92, 12.68], [-10.57, 5.95, 14.5], [-12.35, 7.93, 15.53], [-10.57, 9.92, 16.55], [-12.81, 5.95, 18.37], [-10.12, 7.93, 19.39], [-12.81, 9.92, 20.42], [-10.57, 5.95, 22.24], [-12.35, 7.93, 23.26], [-10.6, 9.91, 24.27], [-12.87, 5.98, 26.39], [-10.17, 7.99, 27.42], [-12.98, 10.01, 28.38], [-12.61, 5.7, 43.67], [-9.84, 5.7, 43.68], [-4.54, 7.67, 42.33], [-11.22, 7.68, 41.99], [-7.01, 5.7, 41.64], [-2.03, 5.7, 41.64], [-8.74, 7.68, 40.41], [-0.29, 7.69, 40.41], [-4.52, 5.69, 40.1], [-11.24, 5.7, 39.76], [-3.14, 3.72, 38.41], [-5.9, 3.7, 38.42], [-12.61, 7.68, 36.27], [-9.85, 7.68, 36.28], [-4.58, 5.67, 35.01], [-11.22, 5.7, 34.58], [-7.01, 3.73, 34.29], [-2.04, 3.71, 34.29], [-8.74, 5.71, 33.03], [-0.31, 5.71, 33.06], [-4.53, 3.72, 32.75], [-11.27, 3.71, 32.34], [-3.13, 5.73, 31.12], [-5.89, 5.72, 31.09], [-12.61, 9.67, 43.67], [-9.84, 9.66, 43.68], [-4.54, 11.64, 42.33], [-11.22, 11.65, 41.99], [-7.01, 9.67, 41.64], [-2.03, 9.67, 41.64], [-8.74, 11.65, 40.41], [-0.29, 11.66, 40.41], [-4.52, 9.66, 40.1], [-11.24, 9.66, 39.76], [-3.14, 7.68, 38.41], [-5.9, 7.67, 38.42], [-12.61, 11.64, 36.27], [-9.85, 11.65, 36.28], [-4.58, 9.68, 35.03], [-11.22, 9.66, 34.59], [-7.03, 7.68, 34.32], [-2.03, 7.67, 34.37], [-8.73, 9.67, 33.04], [-0.32, 9.67, 33.09], [-4.52, 7.66, 32.84], [-11.25, 7.68, 32.35], [-3.1, 9.64, 31.24], [-5.86, 9.65, 31.15], [-12.61, 1.73, 43.67], [-9.84, 1.73, 43.68], [-4.54, 3.71, 42.33], [-11.22, 3.72, 41.99], [-7.01, 1.73, 41.64], [-2.03, 1.74, 41.64], [-8.74, 3.71, 40.41], [-0.29, 3.72, 40.41], [-4.52, 1.73, 40.1], [-11.24, 1.73, 39.76], [-3.14, 11.65, 38.41], [-5.9, 11.64, 38.42], [-12.61, 3.71, 36.27], [-9.85, 3.72, 36.28], [-4.55, 1.75, 34.99], [-11.23, 1.73, 34.58], [-7.02, 11.66, 34.31], [-2.04, 11.68, 34.33], [-8.74, 1.73, 33.05], [-0.31, 1.74, 33.03], [-4.53, 11.66, 32.8], [-11.27, 11.63, 32.34], [-3.2, 1.72, 31.02], [-5.96, 1.72, 31.12]], "relaxed_positions_A": [[-6.18, 11.79, 6.72], [-7.86, 1.9, 7.64], [-6.12, 3.88, 8.75], [-8.36, 11.89, 10.64], [-5.65, 1.98, 11.66], [-8.34, 3.97, 12.68], [-6.11, 0.0, 14.5], [-7.88, 1.98, 15.53], [-6.11, 3.97, 16.55], [-8.34, 0.0, 18.37], [-5.65, 1.98, 19.39], [-8.34, 3.97, 20.42], [-6.11, 0.0, 22.24], [-7.88, 1.98, 23.26], [-6.13, 3.98, 24.28], [-8.45, 0.05, 26.21], [-5.67, 1.96, 27.01], [-8.42, 4.02, 28.28], [-6.18, 5.84, 6.72], [-7.86, 7.85, 7.64], [-6.12, 9.83, 8.75], [-8.36, 5.94, 10.64], [-5.65, 7.93, 11.66], [-8.34, 9.92, 12.68], [-6.11, 5.95, 14.5], [-7.88, 7.93, 15.53], [-6.11, 9.92, 16.55], [-8.34, 5.95, 18.37], [-5.65, 7.93, 19.39], [-8.34, 9.92, 20.42], [-6.11, 5.95, 22.24], [-7.88, 7.93, 23.26], [-6.14, 9.92, 24.28], [-8.41, 5.98, 26.28], [-5.68, 7.97, 27.14], [-8.46, 10.0, 28.22], [-1.72, 11.79, 6.72], [-3.4, 1.9, 7.64], [-1.65, 3.88, 8.75], [-3.89, 11.89, 10.64], [-1.18, 1.98, 11.66], [-3.87, 3.97, 12.68], [-1.64, 0.0, 14.5], [-3.42, 1.98, 15.53], [-1.64, 3.97, 16.55], [-3.87, 0.0, 18.37], [-1.18, 1.98, 19.39], [-3.87, 3.97, 20.42], [-1.64, 0.0, 22.24], [-3.42, 1.98, 23.26], [-1.64, 3.98, 24.28], [-3.87, 0.06, 25.86], [-1.22, 2.0, 27.2], [-3.95, 3.94, 27.96], [-1.72, 5.84, 6.72], [-3.4, 7.85, 7.64], [-1.65, 9.83, 8.75], [-3.89, 5.94, 10.64], [-1.18, 7.93, 11.66], [-3.87, 9.92, 12.68], [-1.64, 5.95, 14.5], [-3.42, 7.93, 15.53], [-1.64, 9.92, 16.55], [-3.87, 5.95, 18.37], [-1.18, 7.93, 19.39], [-3.87, 9.92, 20.42], [-1.64, 5.95, 22.24], [-3.42, 7.93, 23.26], [-1.64, 9.92, 24.27], [-3.9, 6.0, 26.06], [-1.24, 7.98, 27.27], [-3.93, 10.03, 27.88], [-10.65, 11.79, 6.72], [-12.33, 1.9, 7.64], [-10.58, 3.88, 8.75], [-12.83, 11.89, 10.64], [-10.12, 1.98, 11.66], [-12.81, 3.97, 12.68], [-10.57, 0.0, 14.5], [-12.35, 1.98, 15.53], [-10.57, 3.97, 16.55], [-12.81, 0.0, 18.37], [-10.12, 1.98, 19.39], [-12.81, 3.97, 20.42], [-10.57, 0.0, 22.24], [-12.35, 1.98, 23.26], [-10.6, 3.98, 24.28], [-12.81, 0.01, 26.27], [-10.16, 2.03, 27.34], [-13.01, 4.01, 28.32], [-10.65, 5.84, 6.72], [-12.33, 7.85, 7.64], [-10.58, 9.83, 8.75], [-12.83, 5.94, 10.64], [-10.12, 7.93, 11.66], [-12.81, 9.92, 12.68], [-10.57, 5.95, 14.5], [-12.35, 7.93, 15.53], [-10.57, 9.92, 16.55], [-12.81, 5.95, 18.37], [-10.12, 7.93, 19.39], [-12.81, 9.92, 20.42], [-10.57, 5.95, 22.24], [-12.35, 7.93, 23.26], [-10.6, 9.92, 24.28], [-12.85, 5.96, 26.32], [-10.17, 7.97, 27.34], [-12.98, 9.99, 28.31], [-12.61, 5.7, 43.72], [-9.85, 5.7, 43.73], [-4.54, 7.68, 42.38], [-11.22, 7.69, 42.05], [-7.01, 5.7, 41.7], [-2.03, 5.71, 41.7], [-8.74, 7.68, 40.47], [-0.3, 7.69, 40.47], [-4.52, 5.7, 40.16], [-11.24, 5.7, 39.82], [-3.15, 3.72, 38.47], [-5.91, 3.7, 38.48], [-12.61, 7.68, 36.33], [-9.85, 7.69, 36.34], [-4.54, 5.67, 34.97], [-11.23, 5.7, 34.66], [-7.0, 3.72, 34.28], [-2.06, 3.71, 34.27], [-8.77, 5.71, 33.08], [-0.29, 5.71, 33.09], [-4.54, 3.72, 32.7], [-11.24, 3.72, 32.41], [-3.14, 5.73, 31.08], [-5.9, 5.72, 31.06], [-12.61, 9.67, 43.72], [-9.85, 9.67, 43.73], [-4.54, 11.64, 42.38], [-11.22, 11.65, 42.05], [-7.01, 9.67, 41.7], [-2.03, 9.67, 41.7], [-8.74, 11.65, 40.47], [-0.3, 11.66, 40.47], [-4.52, 9.66, 40.16], [-11.24, 9.67, 39.82], [-3.15, 7.69, 38.47], [-5.91, 7.67, 38.48], [-12.61, 11.65, 36.33], [-9.85, 11.65, 36.34], [-4.55, 9.68, 35.0], [-11.22, 9.67, 34.66], [-7.0, 7.68, 34.32], [-2.06, 7.67, 34.35], [-8.76, 9.67, 33.09], [-0.3, 9.66, 33.12], [-4.52, 7.68, 32.79], [-11.23, 7.69, 32.41], [-3.09, 9.65, 31.21], [-5.87, 9.66, 31.12], [-12.61, 1.74, 43.72], [-9.85, 1.73, 43.73], [-4.54, 3.71, 42.38], [-11.22, 3.72, 42.05], [-7.01, 1.74, 41.7], [-2.03, 1.74, 41.7], [-8.74, 3.72, 40.47], [-0.3, 3.73, 40.47], [-4.52, 1.73, 40.16], [-11.24, 1.73, 39.82], [-3.15, 11.65, 38.47], [-5.91, 11.64, 38.48], [-12.61, 3.71, 36.33], [-9.85, 3.72, 36.34], [-4.53, 1.75, 34.96], [-11.23, 1.73, 34.65], [-7.0, 11.65, 34.31], [-2.06, 11.67, 34.32], [-8.77, 1.73, 33.08], [-0.28, 1.73, 33.07], [-4.53, 11.66, 32.75], [-11.24, 11.64, 32.41], [-3.19, 1.72, 31.0], [-5.95, 1.72, 31.07]], "largest_force_eV_per_A": 0.024}, "notes_on_the_results": {"warnings": ["HfTe₅ has few states at its Fermi level, which its faces, strain or doping can therefore move, and it's calculated without spin–orbit coupling. On this k-mesh its slab shows a gap of 0.18 eV, within which that level is unsure, and the standard errors allow half of it."]}, "run_times": ["structure search with the learned potential PET-MAD and D3 (180 atoms): 178 s on 16 vCPUs (Intel Xeon).", "r²SCAN+rVV10 potentials and edges of a bulk crystal in our DFT code (3 atoms): 4 s on 16 vCPUs (AMD EPYC).", "HSE06 band edges of a bulk crystal in our DFT code (3 atoms): 7 s on 16 vCPUs (AMD EPYC).", "r²SCAN+rVV10 relaxation of a slab in our DFT code, 3 runs (72 to 180 atoms): 133 to 1,205 s each on 16 vCPUs (Intel Xeon).", "r²SCAN+rVV10 single point of a slab in our DFT code (180 atoms): 396 s on 60 vCPUs (AMD EPYC).", "r²SCAN+rVV10 single point of a slab in our DFT code, 2 runs (72 to 108 atoms): 352 to 435 s each on 16 vCPUs (AMD EPYC, Intel Xeon)."]}